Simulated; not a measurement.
{"material": "F-43m HoNiSb(110) on F-43m TbNiSb(110)", "family": "junctions of semiconductors and insulators", "design": {"substrate": "TbNiSb", "film": "HoNiSb", "fit": 1}, "method": "One abrupt interface between two stoichiometric slabs in vacuum, at 0 K, with the film strained to the substrate. Indices are on the axes of each space group's standard setting. Each crystal was relaxed beforehand in r²SCAN+rVV10 in VASP. The learned potential PET-MAD ranked its faces and endings, and with D3 chose the arrangement, and but for magnetic metals and some other magnets set the film's thinning and inner displacements and each slab's far face, which DFT holds as they are. r²SCAN+rVV10 in our DFT code (PAW, 480 eV, dipole correction) relaxed up to 6 Å on each side of the interface, and the same atoms of each slab alone, for up to three pairs of endings. The values are those of the pair with the highest work of separation less the cost of its two cuts, which is the potential's less what the bare slabs gain in DFT. Band edges are those of the unstrained bulk crystals in HSE06, plus any spin–orbit shift from r²SCAN in VASP, lined up by the atoms' potentials in each slab's middle, and followed to the interface along any field there.", "check_against_measurements": {"summary": "The valence offsets were compared with published measurements on 103 pairs, whatever face was measured, and the conduction offsets on 40, many of them derived from measured gaps. They were 0.91 and 0.93 eV off (root mean square). Half of the valence offsets were within 0.38 eV, but 19 missed by over 1 eV, and the worst by 3.9 eV. Sorted afterwards, those with a face that is said to be made neutral by a partly filled plane, or with a warning of a field, did no better than predicting no change, and those with a gap of over 6 eV were about 1.2 eV off. The work and the dipole are unchecked. About a fifth of the library was added after this comparison: most of its magnets, ordered alloys and semimetals, every crystal of over 24 atoms, and those with Pr, Nd or a noble gas.", "properties": {"valence offset": {"bar": "missed, with a mean error in a change of 0.92 eV, against a bar of 0.35 and 1.76 for predicting no change", "least_change_taken_as_resolved": "0.95 eV"}, "conduction offset": {"bar": "missed, with a mean error in a change of 0.70 eV, against a bar of 0.35 and 1.42 for predicting no change", "least_change_taken_as_resolved": "0.95 eV"}}}, "known_limit": "Where our DFT code holds a lanthanide's 4f shell in the core, it uses pslibrary's PAW files with an added f projector. That projector was set by agreement with VASP, so a repeat in VASP isn't wholly independent.", "warnings": ["The 4f electrons of Tb and Ho are held in the core, as for a trivalent atom, by pslibrary's PAW files with an added f projector that was set by agreement with VASP.", "Nothing tests how far the two crystals would react in time, or whether this interface could be grown. Other faces, endings or oxygen contents can give very different values."], "substrate": {"formula": "TbNiSb", "space_group": "F-43m", "lattice_lengths_A": [6.316, 6.316, 6.316], "face": "(110)", "cells_in_the_ending": 1, "outer_planes_before_relaxing": "TbNiSb, TbNiSb at 2.2 Å", "on_the_relaxed_bare_face": "each element's outermost atom lies at a depth of 0.0 Å for Sb, 0.1 Å for Tb and 0.3 Å for Ni", "hse06_gap_eV": 0.45, "r2scan_rvv10_gap_without_spin_orbit_coupling_eV": 0.43, "spin_orbit_coupling_included": true, "bare_ionisation_energy_eV": 3.85, "bare_electron_affinity_eV": 3.4}, "film": {"formula": "HoNiSb", "space_group": "F-43m", "lattice_lengths_A": [6.273, 6.273, 6.273], "face": "(110)", "cells_in_the_ending": 1, "outer_planes_before_relaxing": "HoNiSb, HoNiSb at 2.2 Å", "on_the_relaxed_bare_face": "each element's outermost atom lies at a depth of 0.0 Å for Sb, 0.1 Å for Ho and 0.3 Å for Ni", "note": "The lattice lengths are the unstrained crystal's, and the bare levels the strained film's.", "hse06_gap_eV": 0.41, "r2scan_rvv10_gap_without_spin_orbit_coupling_eV": 0.39, "spin_orbit_coupling_included": true, "bare_ionisation_energy_eV": 3.91, "bare_electron_affinity_eV": 3.49}, "fit": "1 cell of HoNiSb(110) on 1 of TbNiSb(110), with [1-10] along [1-10], in 28.2 Å² and 60 atoms; the film is strained by +0.7% and +0.7% in the plane and −0.4% along its normal", "values": {"valence_offset_eV": 0.05, "conduction_offset_eV": 0.01, "work_of_separation_J_per_m2": 3.21, "shortest_distance_across_A": 2.71, "interface_dipole_eV": 0.11, "alignment": "between types I and II, as the two conduction edges are nearly level"}, "standard_errors": {}, "definitions": {"valence_offset_eV": "The film's valence edge less the substrate's.", "conduction_offset_eV": "The film's conduction edge less the substrate's.", "work_of_separation_J_per_m2": "The energy to part the interface into two relaxed slabs, with the film still strained.", "shortest_distance_across_A": "The shortest distance between an atom of the substrate and one of the film.", "interface_dipole_eV": "How far joining raises the film's levels against the substrate's, from where a common vacuum level puts them."}, "search": ["the learned potential PET-MAD, with D3's dispersion, relaxed 32 placings, and has a work of separation of 3.13 J/m² for this one", "TbNiSb ends, before relaxing and in one cell of its face, in TbNiSb, TbNiSb at 2.2 Å", "HoNiSb ends, before relaxing and in one cell of its face, in HoNiSb, HoNiSb at 2.2 Å", "the potential has no spin, and was given Y in place of Tb and Y in place of Ho"], "other_endings": [], "bonding": "shortest distance across 2.71 Å (Ho–Ni, the film's atom first); contacts within 1.17 times their covalent radii and 0.7 Å of both atoms' shortest: Ho–Ni 3.5 per nm² at 2.71 Å, Ni–Sb 3.5 per nm² at 2.71 Å, Sb–Ni 3.5 per nm² at 2.72 Å, Ni–Tb 3.5 per nm² at 2.73 Å, Ho–Sb 7.1 per nm² at 3.14 Å, Sb–Tb 7.1 per nm² at 3.15 Å", "structure": {"cell_A": [[4.466, 0.0, 0.0], [0.0, 6.316, 0.0], [0.0, 0.0, 56.0]], "symbols": "Tb Ni Sb Tb Ni Sb Tb Ni Sb Tb Ni Sb Tb Ni Sb Tb Ni Sb Tb Ni Sb Tb Ni Sb Tb Ni Sb Tb Ni Sb Ho Ni Sb Ho Ni Sb Ho Ni Sb Ho Ni Sb Ho Ni Sb Ho Ni Sb Ho Ni Sb Ho Ni Sb Ho Ni Sb Ho Ni Sb", "substrate_atoms": 30, "positions_from_the_learned_potential_A": [[2.23, 3.2, 6.87], [4.46, 1.51, 7.06], [2.23, 0.06, 6.81], [0.0, 6.31, 9.12], [2.23, 4.71, 9.12], [4.46, 3.17, 9.1], [2.23, 3.16, 11.35], [0.0, 1.58, 11.35], [2.23, 0.0, 11.35], [0.0, 0.0, 13.58], [2.23, 4.74, 13.58], [0.0, 3.16, 13.58], [2.23, 3.16, 15.81], [0.0, 1.58, 15.81], [2.23, 0.0, 15.81], [0.0, 0.0, 18.05], [2.23, 4.74, 18.05], [0.0, 3.16, 18.05], [2.23, 3.16, 20.28], [0.0, 1.58, 20.28], [2.23, 0.0, 20.28], [0.0, 6.31, 22.5], [2.24, 4.74, 22.5], [0.0, 3.16, 22.5], [2.24, 3.15, 24.72], [0.0, 1.58, 24.72], [2.24, 6.32, 24.72], [0.0, 6.31, 26.94], [2.24, 4.74, 26.94], [0.0, 3.16, 26.94], [0.0, 0.04, 49.13], [2.24, 4.67, 48.94], [0.01, 3.22, 49.19], [2.24, 3.15, 46.88], [0.01, 1.56, 46.89], [2.24, 0.01, 46.9], [0.01, 0.0, 44.65], [2.24, 4.74, 44.65], [0.01, 3.16, 44.65], [2.24, 3.16, 42.45], [0.01, 1.58, 42.45], [2.24, 0.0, 42.44], [0.01, 0.0, 40.24], [2.24, 4.74, 40.24], [0.01, 3.16, 40.24], [2.24, 3.16, 38.03], [0.01, 1.58, 38.03], [2.24, 0.0, 38.03], [0.01, 0.0, 35.82], [2.24, 4.74, 35.82], [0.01, 3.16, 35.82], [2.24, 3.16, 33.6], [0.01, 1.58, 33.6], [2.24, 0.0, 33.6], [0.01, 6.31, 31.38], [2.24, 4.74, 31.37], [0.01, 3.16, 31.38], [2.24, 3.16, 29.16], [0.01, 1.58, 29.16], [2.24, 0.0, 29.16]], "relaxed_positions_A": [[2.23, 3.2, 6.87], [4.46, 1.51, 7.06], [2.23, 0.06, 6.81], [0.0, 6.31, 9.12], [2.23, 4.71, 9.12], [4.46, 3.17, 9.1], [2.23, 3.16, 11.35], [0.0, 1.58, 11.35], [2.23, 0.0, 11.35], [0.0, 0.0, 13.58], [2.23, 4.74, 13.58], [0.0, 3.16, 13.58], [2.23, 3.16, 15.81], [0.0, 1.58, 15.81], [2.23, 0.0, 15.81], [0.0, 0.0, 18.05], [2.23, 4.74, 18.05], [0.0, 3.16, 18.05], [2.23, 3.16, 20.28], [0.0, 1.58, 20.28], [2.23, 0.0, 20.28], [0.0, 6.31, 22.5], [2.23, 4.74, 22.51], [0.0, 3.16, 22.5], [2.23, 3.16, 24.73], [0.0, 1.58, 24.73], [2.23, 6.31, 24.73], [0.0, 6.31, 26.95], [2.24, 4.73, 26.96], [0.0, 3.16, 26.96], [0.0, 0.04, 49.1], [2.24, 4.67, 48.91], [0.01, 3.22, 49.15], [2.24, 3.15, 46.85], [0.01, 1.56, 46.85], [2.24, 0.01, 46.87], [0.0, -0.0, 44.62], [2.24, 4.74, 44.62], [0.0, 3.16, 44.62], [2.24, 3.16, 42.41], [0.0, 1.58, 42.41], [2.24, 0.0, 42.41], [0.0, -0.0, 40.2], [2.24, 4.74, 40.2], [0.0, 3.16, 40.2], [2.24, 3.16, 37.99], [0.0, 1.58, 37.99], [2.24, 0.0, 37.99], [0.0, -0.0, 35.78], [2.24, 4.74, 35.78], [0.0, 3.16, 35.78], [2.24, 3.15, 33.58], [0.0, 1.58, 33.58], [2.24, 0.0, 33.58], [0.0, 6.31, 31.38], [2.24, 4.74, 31.38], [0.0, 3.16, 31.38], [2.24, 3.15, 29.17], [0.0, 1.59, 29.18], [2.24, 0.0, 29.18]], "largest_force_eV_per_A": 0.013}, "run_times": ["structure search with the learned potential PET-MAD and D3 (60 atoms): 71 s on 16 vCPUs (AMD EPYC).", "r²SCAN+rVV10 potentials and edges of a bulk crystal in our DFT code, 2 runs (3 atoms): 6 s each on 16 vCPUs (AMD EPYC).", "HSE06 band edges of a bulk crystal in our DFT code, 2 runs (3 atoms): 18 to 23 s each on 16 vCPUs (AMD EPYC).", "r²SCAN+rVV10 relaxation of a slab in our DFT code, 3 runs (30 to 60 atoms): 63 to 336 s each on 16 vCPUs (Intel Xeon).", "r²SCAN+rVV10 single point of a slab in our DFT code, 3 runs (30 to 60 atoms): 42 to 159 s each on 16 vCPUs (Intel Xeon)."]}